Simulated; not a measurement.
{"reaction": "WOF4 + Si2H6 → WH(O)F3 + SiH3SiH2F", "what": "Exchange of ligands in the gas: F on W changes places with H on the Si of Si2H6.", "about": "One reaction of two uncharged molecules in the gas. The first is a precursor for atomic layer or chemical vapour deposition, a fragment of one or the product of its earlier exchanges, and the other a co-reactant, etchant, by-product or radical that it may meet. Such reactions run where doses overlap, and are only analogues of those on a surface. The reaction was listed by rule, so the same pair may react faster in another way, and its molecules may never have been made. Each is taken as a monomer, though some, such as BH3 and many of Al's, dimerise. Formulas show which atoms are joined, and no multiple bonds.", "method": {"program": "PySCF 2.15.1, in Gaussian basis sets with density fitting. Elements beyond Kr have scalar-relativistic core potentials, and lighter ones no relativity.", "search": "The learned potential OrbMol-v2 searched each molecule's shapes, conformers and spins. It sought the path from random guesses with the bonds half made, and by drawing the free molecules together, and followed each saddle down on both sides. Isomers of one complex are taken to interconvert freely.", "structures": "The lowest few forms of each molecule and the lowest path's saddles were relaxed in ωB97X-D3(BJ), in def2-TZVP with def2-SVP on C and H. So were that path's intermediates, and the reactants' complex and the deepest one where the potential binds them by over 34 kJ/mol, in one whole spin. That functional also gave the harmonic vibrations (by finite differences), the dipoles, the Mayer bond orders and the Hirshfeld charges, whose free atoms are spherical, spin-restricted Hartree–Fock ones. A structure that is marked as repeated is ωB97X-V's instead, as are its vibrations.", "energies": "Single points on those structures in def2-TZVPD, with no counterpoise correction. ωB97M-V is the main method, and each molecule has the spin that is lowest in it. Open shells are unrestricted, and so is a singlet saddle, pair's complex or molecule with a partly filled d shell, where ωB97X-D3(BJ) finds that lower. Those states were tested for stability only in that functional, from which the others start. The d⁰ molecules of Cr, Ru and Os were tested too, unless a doubt says otherwise, but are taken as open shells only where all four functionals prefer that by 8 kJ/mol or more, since exact exchange favours it. Other singlet molecules are restricted and untested. r²SCAN has no exact exchange, and usually puts barriers too low. Spin–orbit coupling is left out, but for the levels of free O, OH and halogen atoms, which are from separate first-order PBE0 runs in our DFT code.", "CCSD(T)": "On restricted Hartree–Fock orbitals with a frozen core, in def2-TZVPP, plus MP2's change on going to def2-QZVPP. It isn't extrapolated to a complete basis. Transition metals' outer s and p shells, and the d shells of Ga to Br and In to I, are correlated in these valence bases with no counterpoise correction, which overbinds their saddles and complexes (by up to 26 kJ/mol, or 39%, in a few tests in MP2).", "thermal_terms": "Ideal gases at 1 bar, of rigid rotors with unscaled harmonic vibrations, each in one conformer. The entropy of modes under about 100 cm⁻¹ is damped by Grimme's formula. All the methods share these terms.", "rates": "Transition-state theory from the free reactants over each saddle, with Eckart's tunnelling. That is in series with their meeting, as hard spheres 5 Å across, and with the products' parting, by detailed balance with such a meeting (or for a single product, with its falling apart at kT/h). They're forward rates, in the limit of high pressure, with any complex in a steady state. An error of 10 kJ/mol changes one eightfold at 300 °C. The shared entropies' error can be tenfold too, and isn't in the spread."}, "known_errors": ["Against measurements on small molecules, ωB97M-V missed three of our five marks. Its reaction enthalpies are off by 7 kJ/mol on average (8%) in 27 cases with no transition metal, which passed, and by 20 (24%) in 14 with one, which missed. Its 16 rates of abstraction are off threefold on average, which passed. Its 12 other rates are off twentyfold, and their changes between like cases by 106%, which missed. The worst are its only two of transition metals: Ti(NMe2)4 with NH3 is ten million times too slow, for no known reason, and Fe(CO)4 with H2, which changes spin, 20,000 times too fast. Its 20 activation energies are off by 7 kJ/mol (42%), which missed. In that order CCSD(T), which lacks that Ti case, is off by 6%, 16%, elevenfold, eightfold and 21%. Four more cases have no calculated rate. Nearly all the rates are of silanes and germanes, and none is of Mo, W, Ru, Rh or Ir, nor of an exchange between centres, a silylation, an addition to an oxo or a transfer of O.", "In 47 random cases with a rate, most of them small, a separate search from other random starts gave one over ten times higher in 1 (2%), by 300,000 times, and over ten times lower in 2.", "DFT refines only the potential's lowest saddle for a stage, unless that fails. "], "molecules": {"WOF4": {"spin": "singlet", "reacting_bonds": ["W–F 1.85 Å, order 1.02"], "charges_e": ["W +1.01"], "dipole_D": 0.39, "symmetry_number": 4}, "Si2H6": {"spin": "singlet", "reacting_bonds": ["Si–H 1.49 Å, order 0.95"], "charges_e": ["Si +0.20"], "dipole_D": 0.0, "symmetry_number": 6}, "WH(O)F3": {"spin": "singlet", "reacting_bonds": ["W–H 1.71 Å, order 0.94"], "charges_e": ["W +0.90"], "dipole_D": 0.6, "symmetry_number": 1}, "SiH3SiH2F": {"spin": "singlet", "reacting_bonds": ["Si–F 1.61 Å, order 1.06"], "charges_e": ["Si +0.33"], "dipole_D": 1.31, "symmetry_number": 1}}, "reaction_enthalpy_at_298_K_kJ_mol": {"ωB97M-V": 13.8, "PW6B95-D3(BJ)": 16.8, "PBE0-D3(BJ)": 20.2, "r²SCAN-D4": 29.8, "CCSD(T)": 14.1, "range": "16.0 kJ/mol, 84% of their mean size", "signs": "agree"}, "of_which_zero_point_kJ_mol": 2.2, "reaction_entropy_at_298_K_J_mol_K": 32.0, "ωB97M-V_reaction_free_energy_at_1_bar_kJ_mol": {"100 °C": 1.9, "200 °C": -1.1, "300 °C": -4.0, "400 °C": -6.9}, "paths": [{"whole_spin": "singlet", "tries": 192, "path": "The lowest found. A lower one may exist.", "stages": [{"repeated": "So it was repeated in ωB97X-V, which gave any structure and vibrations here. ", "saddle_between": "the reactants' complex and the products' complex, by descents in DFT", "imaginary_mode_cm-1": "210i", "enthalpy_over_the_free_reactants_at_298_K_kJ_mol": {"ωB97M-V": 76.3, "PW6B95-D3(BJ)": 73.2, "PBE0-D3(BJ)": 78.5, "r²SCAN-D4": 80.1, "CCSD(T)": 77.5, "range": "6.9 kJ/mol, 9% of their mean size", "signs": "agree"}, "of_which_zero_point_kJ_mol": 5.3, "entropy_at_298_K_J_mol_K": -153.2, "parting": ["W–F 2.11 Å, order 0.40", "Si–H 1.71 Å, order 0.45"], "forming": ["W–H 1.85 Å, order 0.48", "Si–F 1.95 Å, order 0.47"], "other_bonds_between_the_two": ["W–Si 3.06 Å, order 0.17"], "charge_on_the_first_reactants_atoms_e": -0.06, "structure_Å": "W 0.00 0.00 0.00; F 0.10 -1.74 -0.59; F -1.85 0.09 -0.08; F -0.24 0.72 -1.97; F 1.76 0.41 -0.38; O 0.14 -0.05 1.67; Si -0.36 2.62 -1.54; H -0.16 1.85 -0.03; H -0.14 3.81 -0.64; H 0.73 2.78 -2.53; Si -2.61 2.72 -2.14; H -3.44 2.66 -0.91; H -2.83 4.04 -2.80; H -2.99 1.63 -3.07"}], "lowest_complexes_found": [{"what": "the products' complex", "enthalpy_over_the_free_reactants_at_298_K_kJ_mol": {"ωB97M-V": -25.5, "PW6B95-D3(BJ)": -21.6, "PBE0-D3(BJ)": -10.4, "r²SCAN-D4": -6.3, "range": "19.2 kJ/mol, 120% of their mean size", "signs": "agree"}, "entropy_at_298_K_J_mol_K": -137.9, "parting": ["W–F 2.45 Å, order 0.14", "Si–H 3.84 Å, order 0.00"], "forming": ["W–H 1.72 Å, order 0.94", "Si–F 1.66 Å, order 0.87"], "charge_on_the_first_reactants_atoms_e": -0.14}]}], "rates": {"°C": [100, 200, 300, 400], "log10_rate_constant_cm3_per_molecule_and_s": {"ωB97M-V": [-25.2, -22.8, -21.3, -20.2], "PW6B95-D3(BJ)": [-24.7, -22.5, -21.0, -19.9], "PBE0-D3(BJ)": [-25.5, -23.1, -21.5, -20.3], "r²SCAN-D4": [-25.7, -23.2, -21.6, -20.5], "CCSD(T)": [-25.3, -23.0, -21.4, -20.2], "range": [1.0, 0.7, 0.6, 0.6]}, "ωB97M-V_log10_chance_per_collision": [-15.7, -13.4, -11.9, -10.8], "ωB97M-V_limited_at_300_°C_by": "a saddle", "ωB97M-V_tunnelling_factor_at_the_highest_saddle": [1.0, 1.0, 1.0, 1.0]}, "run_times": ["search over shapes, conformers and spins, with the learned potential OrbMol-v2, 4 runs (6 to 8 atoms): 16 to 19 s each on 4 vCPUs (AMD EPYC, Intel Xeon).", "ωB97X-D3(BJ) relaxations and vibrations, and single points in four functionals, in PySCF, 2 runs (6 atoms): 139 to 185 s each on 8 vCPUs (AMD EPYC, Intel Xeon).", "ωB97X-D3(BJ) relaxations and vibrations, and single points in four functionals, in PySCF, 2 runs (8 atoms): 60 to 95 s each on 4 vCPUs (AMD EPYC).", "search for a reaction's path, with the learned potential OrbMol-v2, 2 runs (14 atoms): 384 to 745 s each on 16 vCPUs (AMD EPYC).", "ωB97X-D3(BJ) saddle search and vibrations, and single points in four functionals, in PySCF (14 atoms): 1,646 s on 16 vCPUs (AMD EPYC).", "ωB97X-V saddle search and vibrations, and single points in four functionals, in PySCF (14 atoms): 2,663 s on 32 vCPUs (AMD EPYC).", "ωB97X-D3(BJ) relaxation of a complex, its vibrations, and single points in four functionals, in PySCF (14 atoms): 669 s on 16 vCPUs (AMD EPYC).", "CCSD(T) in a triple-zeta basis, and MP2 in that and a quadruple-zeta one, in PySCF (14 atoms): 3,316 s on 32 vCPUs (AMD EPYC).", "CCSD(T) in a triple-zeta basis, and MP2 in that and a quadruple-zeta one, in PySCF, 2 runs (6 atoms): 277 to 486 s each on 8 vCPUs (AMD EPYC).", "CCSD(T) in a triple-zeta basis, and MP2 in that and a quadruple-zeta one, in PySCF, 2 runs (8 atoms): 59 to 89 s each on 4 vCPUs (AMD EPYC)."]}